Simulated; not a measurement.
{"film": "amorphous InGaZnO₄", "defect": "one F in place of an O", "series": "F atoms in place of O in amorphous InGaZnO₄, from site to site", "method": "Plane-wave PAW DFT in our DFT code, at the one k-point (¼, ¼, ¼) and at the film's own fixed lattice. r²SCAN found the structures, with the middle of a smooth cutoff at 330 eV in the searches and then at 540 eV. HSE06, DD-PBE0 and HISS are single points at those structures, at 510 eV. DD-PBE0 has 1/ε∞ = 0.276 of exact exchange, by the film's calculated ε∞, and HISS is a double range-separated hybrid. An even number of electrons was relaxed without spin, and then tested for a lower magnetic state in r²SCAN, but not in the hybrids. \"HSE06, relaxed\" is no single point, but has each structure converged again in HSE06. At each charge DFT relaxed starting structures about the site. Where a first round of those gave a form of the wanted sort, with an even number of electrons, a learned potential proposed more. The lowest form of that sort was taken, which needn't be the lowest in the cell. Where hops were searched, it then settled, step by step, into any lower minimum that it reaches with its charge kept, either over less than 0.2 eV or, if that minimum is no hop away, by a way no higher than its lowest hop. The film wasn't annealed about it. At +1 it's the ion F⁻ at the chosen O's site, or within 2.5 Å of it. At −1, r²SCAN searched for a form that traps two further electrons on metals, of which one lies within 4.2 Å of that site or of the ion. Where there is none, or the level (+1/−1) lies over the conduction edge, it's a shallow donor as far as this search shows, and any such trap is at most metastable. Its starts had the ion at or beside its site, so that form and level are for an ion that has had no time to diffuse away. Parting into a neutral vacancy and a distant ion is often lower, and is estimated apart, where both were calculated. That adds the vacancy's formation energy to that of the added ion that is its cell's lowest in r²SCAN, with no interaction or barrier. Charge 0 wasn't searched, since all three traps of one electron that we tested gave it to the band in a larger cell. A hop moves the defect by over 1.5 Å, or changes which anions are bonded to each other. It keeps its charge all the way, and in r²SCAN has a barrier back of at least 0.15 eV. Ways on which the charge leaves for a band weren't aimed at, and don't count. A move of under 2.5 Å counts only if the ion both loses a metal and gains one. Changing places with an O was hardly searched. A hop may only cross the void that it's in, and leaving that can take several times as much, so the lowest doesn't show how mobile it is. Its hops were aimed at places between the film's atoms. Most leave its own site vacant, though an O may move in. Those by way of a second vacancy, which may be far lower, weren't searched. A hop's barrier is r²SCAN's highest saddle over the start, with no zero-point energy or correction for images. Where it has several, those within 0.1 eV of that one were tested too, and some lower ones, as where its prefactor is large. Its rate adds the waiting time over any of them that lengthens the wait by a quarter or more in some method. An untested one may still be the slowest. A rate is along that one way, and counts no time in any minimum but the start. A hop's end may fall further. A single hop may be undone, so these aren't the activation energies of diffusion. Climbing-image nudged elastic bands (NEBs) ran towards the likeliest neighbouring minima. A saddle was sought at each hump, and any that converged was relaxed down both sides, until saddles, or NEBs with no hump, joined the two ends, or a few rounds had run. The lowest hops found are given, with each sort of end in turn. Rates are from harmonic transition-state theory with quantum modes and no thermal expansion, times Skodje and Truhlar's tunnelling factor for a parabolic barrier. A prefactor is one saddle's rate divided by exp(−barrier/kT), so it includes the zero-point energy, which the barrier leaves out. Every method's rate has r²SCAN's prefactor, in which any other mode within 15 cm⁻¹ of zero counts as 15. The modes are the whole cell's, at the lower cutoff. Structures and charges are r²SCAN's. A way that was still unjoined after a few rounds of NEBs was dropped, unless those put it under every joined hop, in which case more were run. In, Ga and Zn count as bonded to O, F or N within 2.65, 2.35 and 2.5 Å, and to Cl within 0.35 more. Two anions are bonded within 2.1 Å, or 2.3 with Cl. A metal's count of O leaves out an added O₂. Its bond to O is broken or made if it passes that length by 0.15 Å on both sides.", "film's_making": "The film is modelled by 8 cubic, periodic and stoichiometric cells of 168 atoms, with no surface and no hydrogen of their own. A learned potential cooled each from a melt, at 10 K/ps from 1,900 to 700 K, at no pressure. r²SCAN relaxed the cells to zero pressure, though a cube keeps a shear stress of about 1 GPa, and aged them: it put a vacancy (neutral, and +2) or a proton at each O, or a hydride beside each metal atom, relaxed, undid that and relaxed again, and kept any form that was over 0.04 eV lower with no O–O or metal–metal bond. A wider search can still find lower ones. A sputtered or ALD film isn't made so, and its structure may differ.", "known_errors": "At 14 sites of seven such defects in two compositions, r²SCAN's search was repeated with about twice the starts and paths. Two, of F and Cl in an O's place, found lower starts and hadn't ended. Of the others' 14 lowest barriers, eight stayed within 0.05 eV, and six fell, by 3 to 23%, so a lower hop is often missed. Converged again in cells four times as large, in r²SCAN at the lower cutoff, 13 barriers moved by 0.06 eV (root mean square; 4% of their mean), and one of them by about 20%. Another, which moves 26 atoms, didn't converge there. At the same structures, 94 r²SCAN barriers, none of them O₂'s, differed in VASP by 0.05 eV (root mean square; 4% of their mean), and the oxide ion's by 9%. Against the RPA at the same structures, 131 barriers of F, Cl, N₂ and the oxide ion differed by 8% in r²SCAN, 4% in HSE06, 5% in DD-PBE0 and 14% in HISS (root mean squares, over their mean of 1.3 eV). These defects' prefactors weren't tested, and nor was the harmonic approximation.", "lab_check": "We know of no measured barrier or rate that is surely this defect's, so these values are unchecked.", "cell": {"atoms": "In24 Ga24 Zn24 O96", "side_Å": 12.84, "film's_density_g/cm³": 5.84}, "site": "cell 5, site 92 (In3Ga), an O that was chosen at random, apart from its cell's others", "charges": [{"charge": "+1", "start": {"it_is": "a fluoride ion", "its_anions": [{"atom": "F", "its_metals_(and_how_many_O_each_has)": "Ga at 2.13 Å (4 O), In at 2.21 Å (5 O), In at 2.31 Å (5 O), In at 2.45 Å (5 O)", "Bader_charge_e": -0.81}]}, "search": "18 relaxations at neighbouring places, 23 NEBs and 23 saddles, some of which may be the same", "hops": [{"hop": "F moves to another place", "its_move_Å": 3.86, "its_metals": {"kept": "In", "lost": "In2Ga", "gained": "InZn2"}, "from_its_site_at_the_start_and_the_end_Å": [0.2, 3.7], "an_O_ends_within_1_Å_of_where_it_was": false, "saddles_on_the_way": 2, "film's_change": {"furthest_move": "F by 3.86 Å", "move_over_0.5_Å": "1 F, 3 O, 1 In and 2 Zn", "bonds_broken": "4 In–O and 3 Zn–O", "bonds_made": "3 In–O, 1 Ga–O and 2 Zn–O"}, "saddle": {"its_unstable_mode_moves_most": "F", "its_anions": [{"atom": "F", "its_metals_(and_how_many_O_each_has)": "In at 2.21 Å (4 O), In at 2.29 Å (4 O), Zn at 2.32 Å (3 O), In at 2.48 Å (4 O)", "Bader_charge_e": -0.81}], "atoms_within_3.5_Å_of_the_moving_F_xyz": "F 0.00 0.00 0.00; In 0.99 -1.81 0.79; In 0.87 1.09 -1.82; Zn -0.41 1.74 1.48; O -0.84 -0.06 -2.28; In -2.35 0.27 -0.75; O 0.99 0.68 2.24; O 1.41 2.27 -0.17; O 0.21 -2.47 -1.07; O -2.10 1.93 0.48; O -0.50 -1.94 2.28; In 2.70 1.49 1.40; O -3.15 -1.37 0.01", "imaginary_wavenumber_cm⁻¹": 80}, "end": {"it_is": "a fluoride ion", "its_anions": [{"atom": "F", "its_metals_(and_how_many_O_each_has)": "In at 2.13 Å (4 O), Zn at 2.17 Å (3 O), In at 2.29 Å (4 O), Zn at 2.35 Å (4 O)", "Bader_charge_e": -0.81}]}, "end_over_the_start_eV": {"r²SCAN": 1.98, "HSE06": 2.01, "DD-PBE0": 2.04, "HISS": 2.17, "HSE06, relaxed": 2.0}, "barrier_eV": {"r²SCAN": 2.41, "HSE06": 2.47, "DD-PBE0": 2.51, "HISS": 2.65, "HSE06, relaxed": 2.46}, "barrier's_range_across_methods": {"eV": 0.24, "percent_of_their_mean": 10}, "zero-point_change_eV": -0.02, "rates": {"100 °C": {"prefactor_THz": 67.0, "log10_of_the_rate_per_second": {"r²SCAN": -18.7, "HSE06": -19.6, "DD-PBE0": -20.0, "HISS": -22.0, "HSE06, relaxed": -19.4}, "range_in_decades": 3.3}, "250 °C": {"prefactor_THz": 69.0, "log10_of_the_rate_per_second": {"r²SCAN": -9.4, "HSE06": -10.0, "DD-PBE0": -10.3, "HISS": -11.7, "HSE06, relaxed": -9.9}, "range_in_decades": 2.3}, "400 °C": {"prefactor_THz": 70.0, "log10_of_the_rate_per_second": {"r²SCAN": -4.2, "HSE06": -4.7, "DD-PBE0": -4.9, "HISS": -6.0, "HSE06, relaxed": -4.6}, "range_in_decades": 1.8}}}], "barriers_of_the_other_hops_that_were_found,_in_r²SCAN_at_the_lower_cutoff_eV": [2.49, 2.69, 2.72, 3.09, 3.5]}], "note_on_the_runs": "A run of rough relaxations has up to four, with the time of all and the steps of the longest.", "run_times": ["rough r²SCAN relaxations of a search, in our DFT code, 5 runs (168 atoms): 309 to 1,476 s each on 4 vCPUs (AMD EPYC, Intel Xeon).", "rough r²SCAN bands, with their saddles and descents, in our DFT code, 23 runs (168 atoms): 257 to 4,652 s each on 4 vCPUs (AMD EPYC, AMD EPYC 9755, Intel Xeon).", "r²SCAN saddle search and single point, in our DFT code (168 atoms): 326 s on 8 vCPUs (AMD EPYC 9755).", "single points in HSE06, DD-PBE0, HISS, with the search for lower states, in our DFT code, 2 runs (168 atoms): 47 to 60 s each on one H100.", "HSE06 saddle search and single point, in our DFT code (168 atoms): 33 s on one H100.", "r²SCAN relaxation and single point, in our DFT code (168 atoms): 228 s on 8 vCPUs (AMD EPYC 9755).", "HSE06 relaxation and single point, in our DFT code (168 atoms): 33 s on one H100.", "the whole cell's rough r²SCAN force constants, by finite differences, in our DFT code, 2 runs (168 atoms): 194 to 205 s each on one H100."]}